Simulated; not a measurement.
{"subject": "Diffusion of N along the Σ11 (113)[1-10] symmetric tilt boundary of Mo (bcc)", "series": ["Solutes and the host's own atoms diffusing along the Σ11 (113)[1-10] symmetric tilt boundary of Mo (bcc), in which the moving element changes", "Diffusion of N along grain boundaries of Mo (bcc), in which the boundary changes", "Diffusion of N along the Σ11 (113)[1-10] symmetric tilt boundary of metals, in which the host changes"], "method": "Plane-wave PAW r²SCAN, at a cutoff of 510 eV, with no spin–orbit coupling, zero-point energy, tunnelling or entropy. The periodic cell has 168 sites and one defect, 10.0 Å from its images. Its size is fixed, as are the atoms at its second boundary, 13.6 Å away. The perfect crystal's cell has 128 sites, and meshes that are about as dense. A learned potential proposed the defect's forms and the hops between them, some of several atoms at once, within about 4.5 Å of the boundary. An optimiser of ours then relaxed on r²SCAN's forces the forms that might be lowest, and the forms and saddles of the lowest routes, aiming at 0.03 eV/Å, on 4 k-points and with a Gaussian smearing of 0.25 eV. Those runs had no spin. Hops in which atoms pass from site to site in a ring round the cell were left out. Each relaxed hop was traced from end to end, in steps that move no atom by more than about 1 Å, so a short one may have no points but its ends and its top. No frequencies were calculated. Each energy is a single point on 22 k-points, with a search for lower electronic states, extrapolated from a smearing of 0.15 eV. There the program solves a few k-points and interpolates to the rest, and the search's trials take a coarser mesh. The other methods are such single points on r²SCAN's deciding structures, on 22 k-points, scaled to their own volume of Mo: PBEsol (480 eV, lengths × 0.9932) and RPBE (480 eV, lengths × 1.008). Lengths, charges and moments are r²SCAN's. A route is a chain of hops that carries N on without end, at least partly along the named direction, and its migration barrier is its highest point over that defect's lowest form. Each activation energy counts from the lowest state in its own cell, so where the boundary binds the mover it can have a higher one than the crystal and still carry more. An activation energy adds the cost of forming that defect from the lowest state of N in the same cell, with the host's atoms taken from or given to the perfect crystal. N was made to travel only as an interstitial.", "known_errors": "In random cases without a gap, a second search, twice as hard and on another potential, changed the easiest direction's value by 0.03 eV on average (2% of the mean value), and by over 0.1 eV in 4 of 32, and the other direction's by 0.02 eV on average (1% of the mean value), and by over 0.1 eV in 3 of 32. In tests, mostly of metals' grain boundaries, a new search in a cell of about twice the area changed the easiest direction's value by 0.15 eV on average (8% of the mean value), and by over 0.1 eV in 7 of 12, and the other direction's by 0.13 eV on average (6% of the mean value), and by over 0.1 eV in 3 of 11. One ordered boundary or interface at 0 K isn't a real one, which is more disordered and has many routes.", "lab_check": "This sort missed its lab check, of activation energies in metals. Differences between guests in one metal were off by 0.41 eV, or 148% of their measured size. Differences between metals' self-diffusion were off by 0.50 eV, or 54% of their measured size. Most guests' measurements are of the triple product, which includes segregation, and were compared with the route's top over the guest in the perfect crystal. The median of three of our higher-energy boundaries stood for a polycrystal. Each was taken in its easiest direction, though a real polycrystal needs the harder ones too.", "clean_boundary": {"method": "r²SCAN", "crystal": "bcc", "sigma": 11, "disorientation_deg": 50.48, "energy_J_m2": 2.032, "excess_volume_A": 0.28, "work_of_separation_J_m2": 4.6, "roomiest_hole_radius_A": 2.22, "roomiest_hole_radius_in_the_bulk_A": 1.76, "repeat_in_coincidence_cells": 1, "found_by": "A search of 5,109 trials on interatomic potentials, ranked by the learned PET-MAD, varied the grains' slide, the boundary's number of atoms and its repeat, at the crystal's composition. r²SCAN relaxed the lowest candidates, and this is the lowest of those that ended soundly, or the simplest that ties with it."}, "in_the_perfect_crystal": [{"defect": "N on a site", "searched": {"PET-MAD": {"starts": 5, "forms": 1}, "r²SCAN": {"forms": 1}}, "forms": [{"form": "A", "N": {"neighbours_A": {"Mo": [2.03, 2.12, 2.12, 2.12, 2.12]}, "next_atom_beyond_those_A": 3.45, "Voronoi_volume_A3": 12.8, "from_the_nearest_Mo_site_A": 1.37, "Bader_charge_e": -1.41}, "over_the_lowest_form_eV": {"r²SCAN": 0.0}}], "lowest_form_over_the_lowest_state_of_N_here_eV": {"r²SCAN": 1.05, "PBEsol": 0.96, "RPBE": 0.87}}, {"defect": "N as an interstitial", "searched": {"PET-MAD": {"starts": 18, "forms": 1, "paths": 10}, "r²SCAN": {"forms": 1, "paths": 1}}, "forms": [{"form": "A", "N": {"neighbours_A": {"Mo": [1.93, 1.93, 2.19, 2.19, 2.19, 2.19]}, "next_atom_beyond_those_A": 3.54, "Voronoi_volume_A3": 9.2, "Bader_charge_e": -1.54}, "over_the_lowest_form_eV": {"r²SCAN": 0.0}}], "lowest_form_over_the_lowest_state_of_N_here_eV": {"r²SCAN": 0.0, "PBEsol": 0.0, "RPBE": 0.0}, "main_hops": [{"hop": 1, "between_forms": ["A", "A"], "atoms_that_move_A": [["N", 1.57]], "N_at_the_top": {"neighbours_A": {"Mo": [1.95, 1.95, 1.95, 1.95]}, "next_atom_beyond_those_A": 2.87, "Voronoi_volume_A3": 10.0, "Bader_charge_e": -1.44}, "top_over_its_two_ends_eV": {"r²SCAN": [0.79, 0.79]}, "top_over_the_lowest_form_eV": {"r²SCAN": 0.79}}], "lowest_route_in_any_direction": {"hops_in_a_repeat": 2, "repeat_A": 3.15, "highest_hop": 1, "migration_barrier_eV": {"r²SCAN": 0.79, "PBEsol": 0.79, "RPBE": 0.68}}}], "at_the_boundary": [{"defect": "N on a site", "searched": {"PET-MAD": {"starts": 34, "forms": 18}, "r²SCAN": {"forms": 1}}, "forms": [{"form": "A", "N": {"height_A": 0.18, "neighbours_A": {"Mo": [2.02, 2.06, 2.07, 2.11, 2.13]}, "next_atom_beyond_those_A": 3.44, "Voronoi_volume_A3": 11.6, "from_the_nearest_Mo_site_A": 1.24, "Bader_charge_e": -1.46}, "over_the_lowest_form_eV": {"r²SCAN": 0.0}}], "lowest_form_over_the_lowest_state_of_N_here_eV": {"r²SCAN": 1.16, "PBEsol": 1.16, "RPBE": 1.01}}, {"defect": "N as an interstitial", "searched": {"PET-MAD": {"starts": 134, "forms": 75, "paths": 1044}, "r²SCAN": {"forms": 13, "paths": 11, "further_tops_looked_at": 26}}, "forms": [{"form": "A", "N": {"height_A": 0.18, "neighbours_A": {"Mo": [2.12, 2.12, 2.19, 2.28, 2.29, 2.31, 2.31]}, "next_atom_beyond_those_A": 3.45, "Voronoi_volume_A3": 10.0, "Bader_charge_e": -1.52}, "over_the_lowest_form_eV": {"r²SCAN": 0.0}}, {"form": "B", "N": {"height_A": 1.24, "neighbours_A": {"Mo": [2.02, 2.03, 2.05, 2.14, 2.2]}, "next_atom_beyond_those_A": 3.11, "Voronoi_volume_A3": 11.5, "Bader_charge_e": -1.46}, "over_the_lowest_form_eV": {"r²SCAN": 0.73}}, {"form": "C", "N": {"height_A": 0.52, "neighbours_A": {"Mo": [1.95, 1.96, 2.07, 2.14]}, "next_atom_beyond_those_A": 2.67, "Voronoi_volume_A3": 11.6, "Bader_charge_e": -1.42}, "over_the_lowest_form_eV": {"r²SCAN": 0.92}}, {"form": "D", "N": {"height_A": 1.26, "neighbours_A": {"Mo": [1.97, 2.01, 2.03, 2.25, 2.25]}, "next_atom_beyond_those_A": 3.04, "Voronoi_volume_A3": 11.2, "Bader_charge_e": -1.46}, "over_the_lowest_form_eV": {"r²SCAN": 1.11}}, {"form": "E", "N": {"height_A": 2.99, "neighbours_A": {"Mo": [1.98, 2.01, 2.1, 2.17, 2.18, 2.18]}, "next_atom_beyond_those_A": 3.47, "Voronoi_volume_A3": 9.3, "Bader_charge_e": -1.57}, "over_the_lowest_form_eV": {"r²SCAN": 1.45}}, {"form": "F", "N": {"height_A": 3.63, "neighbours_A": {"Mo": [2.02, 2.03, 2.1, 2.13, 2.14, 2.51]}, "next_atom_beyond_those_A": 3.38, "Voronoi_volume_A3": 10.2, "Bader_charge_e": -1.49}, "host_atoms_well_off_their_sites": 1, "over_the_lowest_form_eV": {"r²SCAN": 1.8}}, {"form": "G", "N": {"height_A": 3.25, "neighbours_A": {"Mo": [1.93, 1.95, 2.11, 2.13, 2.18, 2.23]}, "next_atom_beyond_those_A": 3.29, "Voronoi_volume_A3": 9.1, "Bader_charge_e": -1.54}, "over_the_lowest_form_eV": {"r²SCAN": 2.16}}, {"form": "H", "N": {"height_A": 4.62, "neighbours_A": {"Mo": [1.94, 1.94, 2.15, 2.16, 2.17, 2.23]}, "next_atom_beyond_those_A": 3.38, "Voronoi_volume_A3": 9.2, "Bader_charge_e": -1.54}, "over_the_lowest_form_eV": {"r²SCAN": 2.23}}, {"form": "I", "N": {"height_A": 2.77, "neighbours_A": {"Mo": [1.91, 1.91, 2.1, 2.16, 2.22]}, "next_atom_beyond_those_A": 3.36, "Voronoi_volume_A3": 11.0, "Bader_charge_e": -1.47}, "over_the_lowest_form_eV": {"r²SCAN": 2.35}}, {"form": "J", "N": {"height_A": 4.07, "neighbours_A": {"Mo": [1.92, 1.94, 2.15, 2.19, 2.19, 2.21]}, "next_atom_beyond_those_A": 3.51, "Voronoi_volume_A3": 9.2, "Bader_charge_e": -1.54}, "over_the_lowest_form_eV": {"r²SCAN": 2.44}}], "lowest_form_over_the_lowest_state_of_N_here_eV": {"r²SCAN": 0.0, "PBEsol": 0.0, "RPBE": 0.0}, "main_hops": [{"hop": 1, "between_forms": ["B", "C"], "atoms_that_move_A": [["N", 0.83]], "N_at_the_top": {"height_A": 0.74, "neighbours_A": {"Mo": [1.96, 1.96, 2.1]}, "next_atom_beyond_those_A": 2.35, "Voronoi_volume_A3": 11.5, "Bader_charge_e": -1.45}, "top_over_its_two_ends_eV": {"r²SCAN": [0.21, 0.02]}, "top_over_the_lowest_form_eV": {"r²SCAN": 0.94}}, {"hop": 2, "between_forms": ["B", "D"], "atoms_that_move_A": [["N", 0.98]], "N_at_the_top": {"height_A": 1.26, "neighbours_A": {"Mo": [1.95, 1.99, 2.09, 2.23]}, "next_atom_beyond_those_A": 2.65, "Voronoi_volume_A3": 11.9, "Bader_charge_e": -1.42}, "top_over_its_two_ends_eV": {"r²SCAN": [0.47, 0.09]}, "top_over_the_lowest_form_eV": {"r²SCAN": 1.2}}, {"hop": 3, "between_forms": ["A", "C"], "atoms_that_move_A": [["N", 1.49]], "N_at_the_top": {"height_A": 0.43, "neighbours_A": {"Mo": [1.97, 2.03, 2.12, 2.33]}, "next_atom_beyond_those_A": 2.6, "Voronoi_volume_A3": 11.5, "Bader_charge_e": -1.4}, "top_over_its_two_ends_eV": {"r²SCAN": [1.31, 0.39]}, "top_over_the_lowest_form_eV": {"r²SCAN": 1.31}}, {"hop": 4, "between_forms": ["E", "I"], "atoms_that_move_A": [["N", 1.48]], "N_at_the_top": {"height_A": 2.79, "neighbours_A": {"Mo": [1.89, 1.92, 2.03, 2.04]}, "next_atom_beyond_those_A": 2.79, "Voronoi_volume_A3": 11.0, "Bader_charge_e": -1.44}, "top_over_its_two_ends_eV": {"r²SCAN": [1.31, 0.41]}, "top_over_the_lowest_form_eV": {"r²SCAN": 2.76}}, {"hop": 5, "between_forms": ["F", "J"], "atoms_that_move_A": [["N", 1.56], ["Mo", 0.91]], "N_at_the_top": {"height_A": 3.78, "neighbours_A": {"Mo": [1.95, 1.95, 1.96, 2.21, 2.5]}, "next_atom_beyond_those_A": 2.9, "Voronoi_volume_A3": 10.8, "Bader_charge_e": -1.42}, "top_over_its_two_ends_eV": {"r²SCAN": [1.06, 0.43]}, "top_over_the_lowest_form_eV": {"r²SCAN": 2.86}}, {"hop": 6, "between_forms": ["G", "H"], "atoms_that_move_A": [["N", 1.56]], "N_at_the_top": {"height_A": 3.93, "neighbours_A": {"Mo": [1.94, 1.98, 1.99, 2.01]}, "next_atom_beyond_those_A": 2.63, "Voronoi_volume_A3": 9.9, "Bader_charge_e": -1.44}, "top_over_its_two_ends_eV": {"r²SCAN": [0.9, 0.83]}, "top_over_the_lowest_form_eV": {"r²SCAN": 3.06}}, {"hop": 7, "between_forms": ["H", "J"], "atoms_that_move_A": [["N", 1.57]], "N_at_the_top": {"height_A": 4.35, "neighbours_A": {"Mo": [1.94, 1.94, 1.94, 1.97]}, "next_atom_beyond_those_A": 2.83, "Voronoi_volume_A3": 10.0, "Bader_charge_e": -1.44}, "top_over_its_two_ends_eV": {"r²SCAN": [1.12, 0.92]}, "top_over_the_lowest_form_eV": {"r²SCAN": 3.35}}], "lowest_route_along_[1-10]": {"hops_in_a_repeat": 6, "repeat_A": {"[1-10]": 4.46, "[33-2]": 0.0}, "highest_hop": 3, "migration_barrier_eV": {"r²SCAN": 1.31, "PBEsol": 1.3, "RPBE": 1.16}}, "lowest_route_along_[33-2]": {"hops_in_a_repeat": 8, "repeat_A": {"[1-10]": 2.23, "[33-2]": 7.39}, "highest_hop": 7, "migration_barrier_eV": {"r²SCAN": 3.35, "PBEsol": 3.32, "RPBE": 2.98}}}], "result": {"in the perfect crystal": {"carried_in_r²SCAN_by": "N as an interstitial", "activation_energy_eV": {"r²SCAN": 0.79, "PBEsol": 0.79, "RPBE": 0.68}}, "along [1-10]": {"carried_in_r²SCAN_by": "N as an interstitial", "activation_energy_eV": {"r²SCAN": 1.31, "PBEsol": 1.3, "RPBE": 1.16}}, "along [33-2]": {"carried_in_r²SCAN_by": "N as an interstitial", "activation_energy_eV": {"r²SCAN": 3.35, "PBEsol": 3.32, "RPBE": 2.98}}, "segregation_energy_eV_negative_if_bound": {"r²SCAN": -2.53, "PBEsol": -2.5, "RPBE": -2.27}, "easiest_top_over_the_lowest_state_in_the_perfect_crystal_eV": {"r²SCAN": -1.22, "PBEsol": -1.19, "RPBE": -1.11}, "easiest_direction_less_the_perfect_crystal_eV": {"r²SCAN": 0.52, "PBEsol": 0.51, "RPBE": 0.47}, "agreement": "The methods agree on the sign. In r²SCAN, PBEsol and RPBE the activation energy is higher along the boundary. They span 0.05 eV, or 10% of the largest.", "with_the_segregation_energy_counted": {"about": "That difference plus the segregation energy is the change in the activation energy of the flux of N, while it's dilute and in equilibrium with the perfect crystal. A strongly bound one soon fills its sites, and then gains less.", "easiest_direction_less_the_perfect_crystal_eV": {"r²SCAN": -2.01, "PBEsol": -1.98, "RPBE": -1.79}, "agreement": "The methods agree on the sign. In r²SCAN, PBEsol and RPBE that flux has a lower activation energy along the boundary. They span 0.22 eV, or 11% of the largest."}, "log10_rates": {"about": "The common logarithm of (kT/h) exp(−E/kT), per second, with that activation energy as E. The prefactor is assumed, and entropies and correlation are left out, so it may be off by a few powers of ten.", "at_100_C": {"easiest direction": {"r²SCAN": -4.8, "PBEsol": -4.7, "RPBE": -2.8, "spread": 2.0}, "perfect crystal": {"r²SCAN": 2.2, "PBEsol": 2.2, "RPBE": 3.7, "spread": 1.5}}, "at_400_C": {"easiest direction": {"r²SCAN": 3.3, "PBEsol": 3.4, "RPBE": 4.5, "spread": 1.2}, "perfect crystal": {"r²SCAN": 7.2, "PBEsol": 7.2, "RPBE": 8.1, "spread": 0.9}}}}, "structures": {"of": "N as an interstitial, at the boundary, relaxed in r²SCAN", "cell_A": [[6.6838, 7.3892, 0.0], [-6.6838, 7.3892, 0.0], [0.0, 0.0, 27.1508]], "boundary_at_z_A": 13.58, "symbols": "Mo Mo Mo Mo Mo Mo Mo Mo Mo Mo Mo Mo Mo Mo Mo Mo Mo Mo Mo Mo Mo Mo Mo Mo Mo Mo Mo Mo Mo Mo Mo Mo Mo Mo Mo Mo Mo Mo Mo Mo Mo Mo Mo Mo Mo Mo Mo Mo Mo Mo Mo Mo Mo Mo Mo Mo Mo Mo Mo Mo Mo Mo Mo Mo Mo Mo Mo Mo Mo Mo Mo Mo Mo Mo Mo Mo Mo Mo Mo Mo Mo Mo Mo Mo Mo Mo Mo Mo Mo Mo Mo Mo Mo Mo Mo Mo Mo Mo Mo Mo Mo Mo Mo Mo Mo Mo Mo Mo Mo Mo Mo Mo Mo Mo Mo Mo Mo Mo Mo Mo Mo Mo Mo Mo Mo Mo Mo Mo Mo Mo Mo Mo Mo Mo Mo Mo Mo Mo Mo Mo Mo Mo Mo Mo Mo Mo Mo Mo Mo Mo Mo Mo Mo Mo Mo Mo Mo Mo Mo Mo Mo Mo Mo Mo Mo Mo Mo Mo N", "lowest_form_A": [[-1.11, 7.18, 0.16], [-1.11, 4.39, 0.2], [3.34, 1.75, 0.41], [1.11, 6.43, 1.46], [1.11, 3.72, 1.67], [1.11, 1.04, 25.18], [1.11, 3.63, 25.9], [1.11, 6.36, 26.04], [-3.34, 14.56, 0.16], [-3.34, 11.78, 0.2], [1.11, 9.14, 0.41], [-1.11, 13.82, 1.46], [-1.11, 11.11, 1.67], [-1.11, 8.43, 25.18], [-1.11, 11.02, 25.9], [-1.11, 13.75, 26.04], [1.11, 14.56, 0.16], [1.11, 11.78, 0.2], [5.57, 9.14, 0.41], [3.34, 13.82, 1.46], [3.34, 11.11, 1.67], [3.34, 8.43, 25.18], [3.34, 11.02, 25.9], [3.34, 13.75, 26.04], [1.11, 1.13, 2.29], [-1.11, 5.72, 2.75], [3.34, 3.08, 3.08], [3.34, 0.4, 3.66], [1.11, 5.05, 4.15], [1.12, 2.41, 4.57], [-1.11, 7.09, 5.07], [-1.11, 4.4, 5.55], [3.34, 1.74, 6.0], [1.12, 6.43, 6.48], [1.12, 3.74, 6.97], [1.12, 1.05, 7.44], [-1.11, 5.74, 7.93], [3.34, 3.07, 8.39], [3.35, 0.39, 8.84], [1.12, 5.05, 9.36], [1.12, 2.42, 9.8], [-1.1, 7.07, 10.25], [-1.11, 4.4, 10.87], [3.34, 1.75, 11.19], [1.12, 6.36, 11.61], [1.12, 3.75, 12.31], [1.12, 1.0, 12.47], [3.38, 0.17, 13.75], [3.39, 2.92, 13.76], [-1.0, 5.56, 13.77], [1.12, 0.98, 15.04], [1.12, 3.72, 15.2], [1.12, 6.32, 15.9], [3.34, 1.7, 16.33], [-1.11, 4.35, 16.65], [-1.1, 7.02, 17.26], [1.12, 2.37, 17.71], [1.12, 5.0, 18.15], [3.34, 0.33, 18.67], [3.34, 3.01, 19.13], [-1.11, 5.67, 19.58], [1.12, 0.98, 20.07], [1.12, 3.66, 20.55], [1.12, 6.35, 21.03], [3.34, 1.66, 21.52], [-1.11, 4.33, 21.97], [-1.11, 7.0, 22.43], [1.12, 2.33, 22.94], [1.11, 4.95, 23.38], [3.34, 0.32, 23.83], [3.34, 2.98, 24.47], [-1.11, 5.63, 24.77], [-1.11, 8.52, 2.28], [-3.34, 13.11, 2.75], [1.11, 10.46, 3.08], [1.11, 7.79, 3.66], [-1.12, 12.44, 4.14], [-1.11, 9.8, 4.57], [-3.34, 14.48, 5.07], [-3.34, 11.79, 5.55], [1.11, 9.13, 6.0], [-1.11, 13.82, 6.48], [-1.11, 11.13, 6.97], [-1.11, 8.44, 7.45], [-3.34, 13.13, 7.93], [1.12, 10.47, 8.38], [1.12, 7.78, 8.85], [-1.11, 12.46, 9.35], [-1.11, 9.83, 9.8], [-3.35, 14.46, 10.25], [-3.34, 11.79, 10.87], [1.12, 9.16, 11.18], [-1.12, 13.73, 11.59], [-1.11, 11.15, 12.3], [-1.11, 8.42, 12.46], [1.12, 7.7, 13.75], [1.12, 10.43, 13.76], [-3.45, 12.95, 13.77], [-1.11, 8.38, 15.06], [-1.12, 11.11, 15.23], [-1.12, 13.69, 15.91], [1.12, 9.12, 16.33], [-3.34, 11.74, 16.65], [-3.35, 14.41, 17.26], [-1.11, 9.77, 17.72], [-1.11, 12.4, 18.16], [1.12, 7.72, 18.67], [1.12, 10.4, 19.14], [-3.34, 13.06, 19.58], [-1.11, 8.37, 20.07], [-1.11, 11.06, 20.55], [-1.11, 13.74, 21.03], [1.12, 9.05, 21.52], [-3.34, 11.71, 21.97], [-3.34, 14.39, 22.43], [-1.11, 9.72, 22.94], [-1.12, 12.34, 23.39], [1.11, 7.71, 23.83], [1.11, 10.37, 24.47], [-3.34, 13.02, 24.77], [3.34, 8.52, 2.28], [1.11, 13.11, 2.75], [5.57, 10.46, 3.08], [5.57, 7.79, 3.66], [3.34, 12.44, 4.14], [3.34, 9.8, 4.57], [1.11, 14.48, 5.07], [1.11, 11.8, 5.55], [5.57, 9.13, 6.0], [3.34, 13.82, 6.48], [3.34, 11.13, 6.97], [3.34, 8.44, 7.45], [1.12, 13.13, 7.93], [5.57, 10.46, 8.39], [5.57, 7.78, 8.84], [3.34, 12.46, 9.35], [3.34, 9.83, 9.8], [1.12, 14.47, 10.25], [1.12, 11.81, 10.88], [5.58, 9.14, 11.19], [3.36, 13.73, 11.59], [3.34, 11.15, 12.3], [3.34, 8.42, 12.46], [5.54, 7.56, 13.75], [5.53, 10.3, 13.76], [1.11, 13.02, 13.85], [3.35, 8.38, 15.06], [3.35, 11.11, 15.23], [3.36, 13.69, 15.91], [5.58, 9.09, 16.33], [1.12, 11.76, 16.65], [1.12, 14.41, 17.25], [3.35, 9.77, 17.72], [3.34, 12.4, 18.16], [5.57, 7.72, 18.67], [5.57, 10.4, 19.13], [1.12, 13.06, 19.58], [3.34, 8.37, 20.07], [3.34, 11.06, 20.55], [3.34, 13.74, 21.03], [5.57, 9.05, 21.52], [1.11, 11.72, 21.97], [1.12, 14.39, 22.43], [3.34, 9.72, 22.94], [3.34, 12.34, 23.39], [5.57, 7.71, 23.83], [5.57, 10.37, 24.47], [1.12, 13.02, 24.77], [1.12, 5.52, 13.76]], "top_of_the_easiest_route_A": [[-1.11, 7.18, 0.16], [-1.11, 4.39, 0.2], [3.34, 1.75, 0.41], [1.11, 6.43, 1.46], [1.11, 3.72, 1.67], [1.11, 1.04, 25.18], [1.11, 3.63, 25.9], [1.11, 6.36, 26.04], [-3.34, 14.56, 0.16], [-3.34, 11.78, 0.2], [1.11, 9.14, 0.41], [-1.11, 13.82, 1.46], [-1.11, 11.11, 1.67], [-1.11, 8.43, 25.18], [-1.11, 11.02, 25.9], [-1.11, 13.75, 26.04], [1.11, 14.56, 0.16], [1.11, 11.78, 0.2], [5.57, 9.14, 0.41], [3.34, 13.82, 1.46], [3.34, 11.11, 1.67], [3.34, 8.43, 25.18], [3.34, 11.02, 25.9], [3.34, 13.75, 26.04], [1.11, 1.14, 2.28], [-1.12, 5.73, 2.75], [3.34, 3.08, 3.09], [3.34, 0.42, 3.66], [1.11, 5.06, 4.15], [1.11, 2.42, 4.57], [-1.12, 7.11, 5.07], [-1.12, 4.43, 5.55], [3.33, 1.76, 5.99], [1.11, 6.45, 6.48], [1.11, 3.76, 6.96], [1.11, 1.08, 7.44], [-1.12, 5.77, 7.93], [3.33, 3.1, 8.39], [3.33, 0.43, 8.84], [1.1, 5.1, 9.35], [1.11, 2.46, 9.78], [-1.14, 7.11, 10.27], [-1.13, 4.44, 10.84], [3.32, 1.8, 11.19], [1.15, 6.42, 11.57], [1.13, 3.84, 12.33], [1.09, 1.08, 12.46], [3.32, 0.26, 13.75], [3.4, 3.0, 13.78], [-1.2, 5.77, 13.37], [1.12, 0.95, 15.05], [1.21, 3.63, 15.32], [1.1, 6.25, 15.87], [3.37, 1.66, 16.36], [-1.12, 4.31, 16.72], [-1.09, 6.98, 17.26], [1.14, 2.31, 17.75], [1.13, 4.97, 18.17], [3.36, 0.29, 18.68], [3.36, 2.98, 19.14], [-1.1, 5.65, 19.6], [1.12, 0.95, 20.07], [1.12, 3.64, 20.56], [1.13, 6.33, 21.04], [3.35, 1.64, 21.52], [-1.11, 4.31, 21.97], [-1.11, 6.98, 22.44], [1.12, 2.31, 22.94], [1.12, 4.94, 23.39], [3.35, 0.31, 23.83], [3.34, 2.98, 24.48], [-1.11, 5.62, 24.77], [-1.12, 8.52, 2.28], [-3.34, 13.12, 2.75], [1.11, 10.47, 3.09], [1.11, 7.8, 3.66], [-1.12, 12.45, 4.14], [-1.12, 9.81, 4.57], [-3.35, 14.5, 5.07], [-3.35, 11.81, 5.55], [1.11, 9.15, 6.0], [-1.12, 13.84, 6.48], [-1.12, 11.15, 6.96], [-1.12, 8.47, 7.45], [-3.35, 13.16, 7.93], [1.11, 10.49, 8.38], [1.1, 7.82, 8.85], [-1.12, 12.48, 9.35], [-1.13, 9.86, 9.8], [-3.34, 14.51, 10.24], [-3.36, 11.83, 10.89], [1.1, 9.19, 11.18], [-1.13, 13.76, 11.59], [-1.11, 11.19, 12.31], [-1.12, 8.48, 12.47], [1.12, 7.63, 13.74], [1.12, 10.38, 13.76], [-3.27, 13.05, 13.99], [-1.11, 8.35, 15.06], [-1.09, 11.05, 15.24], [-1.1, 13.66, 15.86], [1.13, 9.07, 16.33], [-3.31, 11.7, 16.69], [-3.34, 14.36, 17.23], [-1.09, 9.73, 17.74], [-1.1, 12.37, 18.16], [1.13, 7.68, 18.66], [1.13, 10.37, 19.13], [-3.33, 13.03, 19.58], [-1.1, 8.34, 20.07], [-1.1, 11.03, 20.56], [-1.1, 13.72, 21.03], [1.12, 9.03, 21.52], [-3.33, 11.7, 21.98], [-3.34, 14.37, 22.43], [-1.11, 9.7, 22.94], [-1.11, 12.33, 23.39], [1.12, 7.7, 23.83], [1.12, 10.36, 24.48], [-3.34, 13.01, 24.77], [3.34, 8.52, 2.28], [1.11, 13.12, 2.75], [5.56, 10.47, 3.09], [5.56, 7.8, 3.66], [3.34, 12.45, 4.15], [3.34, 9.81, 4.57], [1.11, 14.5, 5.07], [1.11, 11.81, 5.55], [5.56, 9.15, 6.0], [3.33, 13.84, 6.48], [3.33, 11.15, 6.97], [3.33, 8.47, 7.44], [1.1, 13.16, 7.93], [5.56, 10.49, 8.38], [5.56, 7.82, 8.84], [3.32, 12.49, 9.35], [3.33, 9.86, 9.8], [1.1, 14.5, 10.25], [1.1, 11.83, 10.88], [5.58, 9.2, 11.2], [3.28, 13.78, 11.59], [3.32, 11.18, 12.29], [3.34, 8.45, 12.46], [5.56, 7.61, 13.73], [5.54, 10.36, 13.78], [1.12, 13.03, 13.96], [3.35, 8.37, 15.04], [3.37, 11.08, 15.22], [3.37, 13.66, 15.87], [5.6, 9.05, 16.34], [1.14, 11.71, 16.66], [1.13, 14.36, 17.24], [3.35, 9.73, 17.73], [3.35, 12.37, 18.16], [5.58, 7.68, 18.66], [5.58, 10.37, 19.13], [1.12, 13.03, 19.58], [3.35, 8.34, 20.06], [3.35, 11.03, 20.55], [3.35, 13.72, 21.03], [5.58, 9.03, 21.52], [1.12, 11.7, 21.97], [1.12, 14.37, 22.43], [3.35, 9.7, 22.94], [3.35, 12.33, 23.39], [5.57, 7.7, 23.83], [5.57, 10.36, 24.48], [1.12, 13.01, 24.77], [0.49, 4.99, 14.0]]}, "run_times": ["search for forms and paths on the learned potential PET-MAD, 13 runs (128 to 169 atoms): 2 to 2,469 s each on 8 vCPUs (AMD EPYC, Intel Xeon).", "search for forms and paths on the learned potential PET-MAD (169 atoms): 7,253 s on 16 vCPUs (AMD EPYC).", "r²SCAN relaxations of forms, paths and saddles in the DFT code, 38 runs (168 to 169 atoms): 416 to 3,400 s each on 16 vCPUs (AMD EPYC, Intel Xeon).", "r²SCAN single point, with a search for lower electronic states, in the DFT code, 5 runs (128 to 168 atoms): 36 to 64 s each on one H100.", "PBEsol stresses of the perfect crystal, for its lattice, in the DFT code (1 atoms): 5 s on 16 vCPUs (AMD EPYC).", "PBEsol single point, with a search for lower electronic states, in the DFT code, 8 runs (128 to 169 atoms): 30 to 46 s each on one H100.", "RPBE stresses of the perfect crystal, for its lattice, in the DFT code (1 atoms): 4 s on 16 vCPUs (AMD EPYC).", "RPBE single point, with a search for lower electronic states, in the DFT code, 8 runs (128 to 169 atoms): 18 to 38 s each on one H100.", "r²SCAN single point, with a search for lower electronic states, in the DFT code, 18 runs (128 to 169 atoms): 387 to 5,967 s each on 16 vCPUs (AMD EPYC, Intel Xeon).", "r²SCAN relaxations of forms, paths and saddles in the DFT code, 3 runs (128 to 129 atoms): 866 to 1,011 s each on 8 vCPUs (Intel Xeon).", "PBEsol single point, with a search for lower electronic states, in the DFT code (128 atoms): 217 s on 16 vCPUs (AMD EPYC).", "RPBE single point, with a search for lower electronic states, in the DFT code (128 atoms): 160 s on 16 vCPUs (AMD EPYC)."]}